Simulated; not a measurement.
{"material": "P2₁3 RhSi(110) on Pa-3 PtAs₂(110)", "family": "metals on semiconductors and insulators", "design": {"substrate": "PtAs2", "film": "RhSi", "fit": 1}, "method": "One abrupt interface between two stoichiometric slabs in vacuum, at 0 K, with the film strained to the substrate. Indices are on the axes of each space group's standard setting. Each crystal was relaxed beforehand in r²SCAN+rVV10 in VASP. The learned potential PET-MAD ranked its faces and endings, and with D3 chose the arrangement, and but for magnetic metals and some other magnets set the film's thinning and inner displacements and each slab's far face, which DFT holds as they are. r²SCAN+rVV10 in our DFT code (PAW, 480 eV, dipole correction) relaxed up to 6 Å on each side of the interface, and the same atoms of each slab alone, for up to three pairs of endings. The values are those of the pair with the highest work of separation less the cost of its two cuts, which is the potential's less what the bare slabs gain in DFT. Band edges are those of the unstrained bulk crystals in HSE06, plus any spin–orbit shift, lined up by the atoms' potentials in each slab's middle, and followed to the interface along any field there. The spin–orbit shifts of PtAs₂ are from r²SCAN in VASP.", "check_against_measurements": {"summary": "The barriers were compared with published measurements on 249 pairs, whatever face was measured and with a pair's two barriers related by its measured gap, and were 0.45 eV off for electrons and 0.53 for holes (root mean square), with the largest misses on wide gaps. Their differences between two substrates under one metal beat predicting none, though for electrons only narrowly without the gaps of over 5 eV, but those between two metals on one substrate didn't: they were 0.44 eV off against 0.38, though 70% of those measured at 0.2 eV or more had the right sign. The works were compared with those of 62 pairs, mostly from liquid drops on ceramics or glass and then raised by 28% (the median by which the solid metals' calculated surface energies exceed their liquids' measured surface tensions), and were 0.76 J/m² too high on average, most of all on nitrides, SiC and diamond, and their differences were worse than predicting none (1.04 against 0.54 J/m²). The dipole is unchecked. Where two metals' barriers were calculated to differ by 0.65 eV or more, the measured difference was typically a third of that, so a ranking of metals is the calculation's, and may not hold in real contacts. The 25 electron barriers that were calculated at 0.6 eV or less, with 1.5 eV or more for holes, were 0.5 eV too low on average. About a fifth of the library was added after this comparison: most of its magnets, ordered alloys and semimetals, every crystal of over 24 atoms, and those with Pr, Nd or a noble gas. Eleven electron barriers with those metals, seven of them Cr's, were then 0.77 eV off, or 0.43 without Cr on BN, which was 2.2 eV too low. Three more were stopped unfinished.", "properties": {"electron barrier": {"bar": "missed, with an error in a change of substrate of 0.63 eV, against a bar of 0.40 and 1.31 for predicting no change", "least_change_taken_as_resolved": "0.65 eV"}, "hole barrier": {"bar": "missed, with an error in a change of substrate of 0.80 eV, against a bar of 0.40 and 1.71 for predicting no change", "least_change_taken_as_resolved": "0.8 eV"}}, "failed": {"a barrier's change between two metals on one substrate": "an error of 0.44 eV, against a bar of 0.40 and 0.38 for predicting no change", "work of separation": "an error in a change of 1.04 J/m², against a bar of 0.45 and 0.54 for predicting no change"}}, "known_limit": "Against measurements of liquid metals on crystals with a gap, this method's works of separation did worse than predicting no change. They are those of ideal, clean faces, and can be many times the measured ones, above all on diamond, SiC and nitrides.", "warnings": ["Nothing tests how far the two crystals would react in time, or whether this interface could be grown. Other faces, endings or oxygen contents can give very different values."], "caution": "Some of these results are doubtful; see the notes after them.", "substrate": {"formula": "PtAs2", "space_group": "Pa-3", "lattice_lengths_A": [5.996, 5.996, 5.996], "face": "(110)", "cells_in_the_ending": 1, "outer_planes_before_relaxing": "As, Pt₂As₂ at 1.0 Å, As₂ at 2.0 Å (the cut goes through a plane of As₂, and leaves it partly filled, with As)", "on_the_relaxed_bare_face": "each element's outermost atom lies at a depth of 0.0 Å for As and 1.1 Å for Pt", "hse06_gap_eV": 0.64, "r2scan_rvv10_gap_without_spin_orbit_coupling_eV": 0.44, "spin_orbit_coupling_included": true, "bare_ionisation_energy_eV": 5.22, "bare_electron_affinity_eV": 4.58}, "film": {"formula": "RhSi", "space_group": "P2_13", "lattice_lengths_A": [4.678, 4.678, 4.678], "face": "(110)", "cells_in_the_ending": 1, "outer_planes_before_relaxing": "Si, RhSi at 0.6 Å, Rh at 1.2 Å, Rh at 1.6 Å", "on_the_relaxed_bare_face": "each element's outermost atom lies at a depth of 0.0 Å for Si and 0.6 Å for Rh", "note": "The lattice lengths are the unstrained crystal's, and the bare levels the strained film's.", "bare_work_function_eV": 5.19}, "fit": "3 cells of RhSi(110) on 2 of PtAs₂(110), with [1-11] along [1-10], in 101.7 Å² and 228 atoms; the film is strained by +4.7% and +4.7% in the plane and −1.9% along its normal", "values": {"electron_barrier_eV": 0.24, "hole_barrier_eV": 0.4, "work_of_separation_J_per_m2": 2.21, "shortest_distance_across_A": 2.26, "interface_dipole_eV": 0.36}, "standard_errors": {}, "definitions": {"electron_barrier_eV": "The substrate's conduction edge less the Fermi level.", "hole_barrier_eV": "The Fermi level less the substrate's valence edge.", "work_of_separation_J_per_m2": "The energy to part the interface into two relaxed slabs, with the film still strained.", "shortest_distance_across_A": "The shortest distance between an atom of the substrate and one of the film.", "interface_dipole_eV": "How far joining raises the film's levels against the substrate's, from where a common vacuum level puts them."}, "search": ["the learned potential PET-MAD, with D3's dispersion, relaxed 32 placings, and has a work of separation of 2.44 J/m² for this one", "PtAs₂ ends, before relaxing and in one cell of its face, in As, Pt₂As₂ at 1.0 Å, As₂ at 2.0 Å (the cut goes through a plane of As₂, and leaves it partly filled, with As)", "RhSi ends, before relaxing and in one cell of its face, in Si, RhSi at 0.6 Å, Rh at 1.2 Å, Rh at 1.6 Å", "RhSi is chiral, and the search may have laid it in either hand"], "other_endings": [], "bonding": "shortest distance across 2.26 Å (Si–As, the film's atom first); contacts within 1.17 times their covalent radii and 0.7 Å of both atoms' shortest: Si–As 3.0 per nm² at 2.26–2.46 Å, Si–Pt 3.9 per nm² at 2.28–2.51 Å, Rh–As 8.9 per nm² at 2.40–2.95 Å, Rh–Pt 3.0 per nm² at 2.87–2.99 Å", "structure": {"cell_A": [[0.0, 8.479, 0.0], [-11.992, 0.0, 0.0], [0.0, 0.0, 50.4]], "symbols": "As Pt Pt As As As As Pt Pt As As As As Pt Pt As As As As Pt Pt As As As As Pt Pt As As As As Pt Pt As As As As Pt Pt As As As As Pt Pt As As As As Pt Pt As As As As Pt Pt As As As As Pt Pt As As As As Pt Pt As As As As Pt Pt As As As As Pt Pt As As As As Pt Pt As As As As Pt Pt As As As As Pt Pt As As As As Pt Pt As As As As Pt Pt As As As As Pt Pt As As As As Pt Pt As As As As Pt Pt As As As Si Rh Si Rh Rh Rh Si Si Si Rh Si Rh Rh Rh Si Si Si Rh Si Rh Rh Rh Si Si Si Rh Si Rh Rh Rh Si Si Si Rh Si Rh Rh Rh Si Si Si Rh Si Rh Rh Rh Si Si Si Rh Si Rh Rh Rh Si Si Si Rh Si Rh Rh Rh Si Si Si Rh Si Rh Rh Rh Si Si Si Rh Si Rh Rh Rh Si Si Si Rh Si Rh Rh Rh Si Si Si Rh Si Rh Rh Rh Si Si", "substrate_atoms": 132, "positions_from_the_learned_potential_A": [[-2.22, 0.87, 7.18], [-5.94, 4.23, 8.31], [-6.14, 0.21, 8.28], [-3.73, 5.17, 8.0], [-2.21, 3.2, 8.23], [-3.73, 0.06, 8.99], [-0.72, 6.43, 9.1], [-3.01, 2.12, 10.36], [-3.0, 6.35, 10.15], [-0.73, 1.18, 10.37], [-5.26, 3.08, 10.28], [-5.32, 6.37, 11.14], [-2.31, 4.28, 11.39], [-6.0, 8.45, 12.39], [-6.0, 4.26, 12.36], [-3.7, 0.93, 12.41], [-2.31, 7.46, 12.34], [-3.7, 4.24, 13.36], [-0.7, 2.12, 13.51], [-3.0, 6.36, 14.49], [-3.0, 2.12, 14.49], [-0.7, 5.37, 14.49], [-5.3, 7.35, 14.49], [-5.3, 2.12, 15.48], [-2.3, 0.0, 15.63], [-6.0, 4.24, 16.61], [-6.0, 0.0, 16.61], [-3.7, 5.23, 16.61], [-2.3, 3.25, 16.61], [-3.7, 0.0, 17.6], [-0.7, 6.36, 17.75], [-3.0, 2.12, 18.73], [-3.0, 6.36, 18.73], [-0.7, 1.13, 18.73], [-5.3, 3.11, 18.73], [-5.3, 6.36, 19.72], [-2.3, 4.24, 19.87], [-6.0, 0.0, 20.85], [-6.0, 4.24, 20.85], [-3.7, 0.99, 20.85], [-2.3, 7.49, 20.85], [-3.7, 4.24, 21.84], [-0.7, 2.12, 21.99], [-3.0, 6.36, 22.97], [-3.0, 2.12, 22.97], [-0.7, 5.37, 22.97], [-5.3, 7.35, 22.97], [-5.3, 2.12, 23.96], [-2.3, 0.0, 24.11], [-6.0, 4.23, 25.08], [-5.99, 8.48, 25.08], [-3.69, 5.23, 25.09], [-2.3, 3.27, 25.08], [-3.69, 8.47, 26.07], [-0.69, 6.39, 26.21], [-2.98, 2.13, 27.18], [-2.98, 6.36, 27.23], [-0.69, 1.11, 27.25], [-5.33, 3.09, 27.2], [-5.28, 6.25, 28.21], [-2.29, 4.26, 28.27], [-5.89, 8.41, 29.22], [-6.15, 4.09, 29.38], [-3.48, 0.94, 29.32], [-2.15, 7.41, 29.55], [-3.88, 4.04, 30.07], [-8.22, 0.87, 7.18], [-11.93, 4.23, 8.31], [-0.14, 0.21, 8.28], [-9.72, 5.17, 8.0], [-8.21, 3.2, 8.23], [-9.73, 0.06, 8.99], [-6.72, 6.43, 9.1], [-9.0, 2.12, 10.36], [-8.99, 6.35, 10.15], [-6.72, 1.18, 10.37], [-11.25, 3.08, 10.28], [-11.32, 6.37, 11.14], [-8.31, 4.28, 11.39], [-0.0, 8.45, 12.39], [-0.0, 4.26, 12.36], [-9.69, 0.93, 12.41], [-8.3, 7.46, 12.34], [-9.69, 4.24, 13.36], [-6.69, 2.12, 13.51], [-8.99, 6.36, 14.49], [-8.99, 2.12, 14.49], [-6.69, 5.37, 14.49], [-11.29, 7.35, 14.49], [-11.29, 2.12, 15.48], [-8.3, 0.0, 15.63], [0.0, 4.24, 16.61], [0.0, 0.0, 16.61], [-9.69, 5.23, 16.61], [-8.3, 3.25, 16.61], [-9.69, 0.0, 17.6], [-6.69, 6.36, 17.75], [-8.99, 2.12, 18.73], [-8.99, 6.36, 18.73], [-6.69, 1.13, 18.73], [-11.29, 3.11, 18.73], [-11.29, 6.36, 19.72], [-8.3, 4.24, 19.87], [0.0, 0.0, 20.85], [0.0, 4.24, 20.85], [-9.69, 0.99, 20.85], [-8.3, 7.49, 20.85], [-9.69, 4.24, 21.84], [-6.69, 2.12, 21.99], [-8.99, 6.36, 22.97], [-8.99, 2.12, 22.97], [-6.69, 5.37, 22.97], [-11.29, 7.35, 22.97], [-11.29, 2.12, 23.96], [-8.3, 0.0, 24.11], [-11.99, 4.24, 25.08], [-11.99, 0.01, 25.09], [-9.69, 5.21, 25.09], [-8.3, 3.25, 25.1], [-9.68, 0.0, 26.07], [-6.67, 6.34, 26.22], [-9.0, 2.12, 27.23], [-8.97, 6.35, 27.19], [-6.69, 1.13, 27.2], [-11.32, 3.08, 27.19], [-11.26, 6.36, 28.16], [-8.35, 4.22, 28.41], [-11.89, 8.41, 29.38], [-0.05, 4.27, 29.23], [-9.67, 0.99, 29.41], [-8.17, 7.56, 29.23], [-9.88, 3.94, 30.3], [-9.91, 3.66, 43.22], [-3.52, 7.36, 42.66], [-1.18, 6.41, 42.53], [-10.87, 7.33, 41.96], [-11.73, 4.55, 41.9], [-1.38, 0.04, 41.09], [-9.36, 5.52, 41.43], [-3.11, 6.42, 40.57], [-0.02, 6.36, 40.14], [-1.33, 4.31, 39.54], [-11.03, 3.61, 39.56], [-8.83, 4.31, 38.73], [-1.86, 7.16, 38.69], [-11.34, 5.75, 37.96], [-11.32, 8.18, 37.94], [-1.02, 3.46, 37.36], [-10.04, 3.51, 36.91], [-3.34, 7.16, 36.31], [-1.05, 6.36, 36.32], [-10.83, 7.11, 35.55], [-11.86, 4.32, 35.47], [-1.34, 0.06, 34.75], [-9.26, 5.39, 34.73], [-2.98, 6.34, 34.17], [-0.1, 6.23, 33.73], [-1.52, 4.25, 33.04], [-11.05, 3.45, 32.99], [-8.66, 4.62, 32.52], [-1.8, 7.11, 32.23], [-11.22, 5.62, 31.63], [-11.42, 8.02, 31.68], [-1.03, 3.13, 30.94], [-5.91, 6.48, 43.22], [-11.52, 1.71, 42.66], [-9.18, 0.75, 42.53], [-6.87, 1.67, 41.96], [-7.73, 7.37, 41.9], [-9.37, 2.86, 41.09], [-5.37, 8.35, 41.43], [-11.1, 0.77, 40.57], [-8.01, 0.7, 40.14], [-9.32, 7.14, 39.54], [-7.04, 6.44, 39.56], [-4.84, 7.13, 38.73], [-9.85, 1.51, 38.69], [-7.34, 0.1, 37.96], [-7.32, 2.53, 37.94], [-9.01, 6.29, 37.36], [-6.05, 6.33, 36.91], [-11.33, 1.51, 36.31], [-9.04, 0.71, 36.32], [-6.85, 1.5, 35.56], [-7.87, 7.19, 35.51], [-9.39, 2.86, 34.63], [-5.33, 8.23, 34.76], [-10.9, 0.73, 34.1], [-8.17, 0.89, 33.68], [-9.54, 7.44, 33.17], [-7.0, 6.43, 33.04], [-4.71, 7.3, 32.56], [-9.4, 1.98, 31.64], [-7.29, 8.48, 31.75], [-7.08, 2.69, 31.26], [-8.9, 6.49, 31.18], [-1.91, 0.83, 43.22], [-7.52, 4.53, 42.66], [-5.18, 3.58, 42.53], [-2.88, 4.5, 41.96], [-3.73, 1.72, 41.9], [-5.38, 5.69, 41.09], [-1.37, 2.7, 41.43], [-7.11, 3.59, 40.57], [-4.02, 3.53, 40.14], [-5.33, 1.48, 39.54], [-3.04, 0.79, 39.56], [-0.84, 1.48, 38.73], [-5.86, 4.34, 38.69], [-3.34, 2.92, 37.96], [-3.33, 5.35, 37.94], [-5.02, 0.64, 37.36], [-2.05, 0.68, 36.91], [-7.33, 4.33, 36.31], [-5.04, 3.53, 36.32], [-2.84, 4.31, 35.55], [-3.84, 1.53, 35.54], [-5.35, 5.76, 34.79], [-1.34, 2.49, 34.73], [-6.99, 3.54, 34.09], [-3.92, 3.54, 33.57], [-5.42, 1.72, 33.2], [-3.0, 0.55, 33.11], [-0.49, 1.47, 32.46], [-5.78, 4.48, 32.3], [-3.12, 2.27, 31.51], [-3.42, 5.45, 31.79], [-5.01, 0.69, 31.22]], "relaxed_positions_A": [[-2.22, 0.87, 7.18], [-5.94, 4.23, 8.31], [-6.14, 0.21, 8.28], [-3.73, 5.17, 8.0], [-2.21, 3.2, 8.23], [-3.73, 0.06, 8.99], [-0.72, 6.43, 9.1], [-3.01, 2.12, 10.36], [-3.0, 6.35, 10.15], [-0.73, 1.18, 10.37], [-5.26, 3.08, 10.28], [-5.32, 6.37, 11.14], [-2.31, 4.28, 11.39], [-6.0, 8.45, 12.39], [-6.0, 4.26, 12.36], [-3.7, 0.93, 12.41], [-2.31, 7.46, 12.34], [-3.7, 4.24, 13.36], [-0.7, 2.12, 13.51], [-3.0, 6.36, 14.49], [-3.0, 2.12, 14.49], [-0.7, 5.37, 14.49], [-5.3, 7.35, 14.49], [-5.3, 2.12, 15.48], [-2.3, 0.0, 15.63], [-6.0, 4.24, 16.61], [-6.0, 0.0, 16.61], [-3.7, 5.23, 16.61], [-2.3, 3.25, 16.61], [-3.7, 0.0, 17.6], [-0.7, 6.36, 17.75], [-3.0, 2.12, 18.73], [-3.0, 6.36, 18.73], [-0.7, 1.13, 18.73], [-5.3, 3.11, 18.73], [-5.3, 6.36, 19.72], [-2.3, 4.24, 19.87], [-6.0, 0.0, 20.85], [-6.0, 4.24, 20.85], [-3.7, 0.99, 20.85], [-2.3, 7.49, 20.85], [-3.7, 4.24, 21.84], [-0.7, 2.12, 21.99], [-3.0, 6.36, 22.97], [-3.0, 2.12, 22.97], [-0.7, 5.37, 22.97], [-5.3, 7.35, 22.97], [-5.3, 2.12, 23.96], [-2.3, 0.0, 24.11], [-6.0, 4.23, 25.08], [-6.0, 8.48, 25.09], [-3.7, 5.23, 25.09], [-2.3, 3.26, 25.08], [-3.69, 8.47, 26.08], [-0.69, 6.38, 26.23], [-2.99, 2.12, 27.18], [-3.0, 6.35, 27.22], [-0.7, 1.12, 27.27], [-5.33, 3.11, 27.2], [-5.28, 6.26, 28.23], [-2.31, 4.25, 28.28], [-5.91, 8.42, 29.24], [-6.15, 4.12, 29.36], [-3.5, 0.95, 29.33], [-2.17, 7.41, 29.53], [-3.88, 4.04, 30.08], [-8.22, 0.87, 7.18], [-11.93, 4.23, 8.31], [-0.14, 0.21, 8.28], [-9.72, 5.17, 8.0], [-8.21, 3.2, 8.23], [-9.73, 0.06, 8.99], [-6.72, 6.43, 9.1], [-9.0, 2.12, 10.36], [-8.99, 6.35, 10.15], [-6.72, 1.18, 10.37], [-11.25, 3.08, 10.28], [-11.32, 6.37, 11.14], [-8.31, 4.28, 11.39], [-0.0, 8.45, 12.39], [-0.0, 4.26, 12.36], [-9.69, 0.93, 12.41], [-8.3, 7.46, 12.34], [-9.69, 4.24, 13.36], [-6.69, 2.12, 13.51], [-8.99, 6.36, 14.49], [-8.99, 2.12, 14.49], [-6.69, 5.37, 14.49], [-11.29, 7.35, 14.49], [-11.29, 2.12, 15.48], [-8.3, 0.0, 15.63], [0.0, 4.24, 16.61], [0.0, 0.0, 16.61], [-9.69, 5.23, 16.61], [-8.3, 3.25, 16.61], [-9.69, 0.0, 17.6], [-6.69, 6.36, 17.75], [-8.99, 2.12, 18.73], [-8.99, 6.36, 18.73], [-6.69, 1.13, 18.73], [-11.29, 3.11, 18.73], [-11.29, 6.36, 19.72], [-8.3, 4.24, 19.87], [0.0, 0.0, 20.85], [0.0, 4.24, 20.85], [-9.69, 0.99, 20.85], [-8.3, 7.49, 20.85], [-9.69, 4.24, 21.84], [-6.69, 2.12, 21.99], [-8.99, 6.36, 22.97], [-8.99, 2.12, 22.97], [-6.69, 5.37, 22.97], [-11.29, 7.35, 22.97], [-11.29, 2.12, 23.96], [-8.3, 0.0, 24.11], [-11.99, 4.24, 25.08], [-11.99, 0.01, 25.09], [-9.69, 5.22, 25.08], [-8.3, 3.25, 25.1], [-9.69, -0.01, 26.07], [-6.67, 6.34, 26.23], [-9.0, 2.11, 27.23], [-8.99, 6.34, 27.18], [-6.69, 1.14, 27.21], [-11.31, 3.09, 27.19], [-11.26, 6.34, 28.18], [-8.35, 4.22, 28.4], [-11.9, 8.39, 29.4], [-0.07, 4.25, 29.23], [-9.67, 0.97, 29.38], [-8.2, 7.54, 29.24], [-9.9, 3.95, 30.29], [-9.92, 3.67, 43.22], [-3.54, 7.37, 42.67], [-1.2, 6.42, 42.53], [-10.89, 7.34, 41.97], [-11.75, 4.56, 41.9], [-1.4, 0.05, 41.09], [-9.38, 5.54, 41.43], [-3.13, 6.43, 40.57], [-0.04, 6.37, 40.15], [-1.34, 4.32, 39.54], [-11.05, 3.63, 39.56], [-8.85, 4.32, 38.73], [-1.88, 7.18, 38.7], [-11.35, 5.76, 37.96], [-11.34, 8.19, 37.94], [-1.04, 3.48, 37.36], [-10.06, 3.52, 36.91], [-3.35, 7.17, 36.31], [-1.06, 6.37, 36.32], [-10.8, 7.14, 35.58], [-11.86, 4.34, 35.45], [-1.32, 0.02, 34.75], [-9.28, 5.39, 34.73], [-3.0, 6.33, 34.18], [-0.09, 6.2, 33.74], [-1.52, 4.21, 33.03], [-11.03, 3.41, 32.99], [-8.65, 4.59, 32.54], [-1.8, 7.09, 32.25], [-11.2, 5.63, 31.61], [-11.4, 8.01, 31.72], [-1.03, 3.07, 30.93], [-5.93, 6.5, 43.22], [-11.53, 1.72, 42.67], [-9.19, 0.77, 42.53], [-6.89, 1.69, 41.97], [-7.75, 7.39, 41.9], [-9.39, 2.88, 41.09], [-5.38, 8.36, 41.43], [-11.12, 0.78, 40.57], [-8.03, 0.72, 40.15], [-9.34, 7.15, 39.54], [-7.05, 6.45, 39.56], [-4.85, 7.14, 38.73], [-9.87, 1.53, 38.7], [-7.36, 0.11, 37.96], [-7.34, 2.54, 37.94], [-9.03, 6.3, 37.36], [-6.06, 6.35, 36.91], [-11.35, 1.52, 36.31], [-9.06, 0.72, 36.32], [-6.81, 1.52, 35.6], [-7.85, 7.22, 35.49], [-9.39, 2.83, 34.63], [-5.32, 8.22, 34.76], [-10.92, 0.73, 34.11], [-8.13, 0.9, 33.7], [-9.53, 7.48, 33.19], [-7.01, 6.42, 33.07], [-4.72, 7.28, 32.56], [-9.32, 1.99, 31.58], [-7.31, 8.47, 31.75], [-7.05, 2.71, 31.24], [-8.87, 6.48, 31.21], [-1.93, 0.84, 43.22], [-7.54, 4.55, 42.67], [-5.2, 3.59, 42.53], [-2.89, 4.51, 41.97], [-3.75, 1.73, 41.9], [-5.39, 5.7, 41.09], [-1.39, 2.71, 41.43], [-7.12, 3.61, 40.57], [-4.03, 3.54, 40.15], [-5.34, 1.5, 39.54], [-3.06, 0.8, 39.56], [-0.86, 1.49, 38.73], [-5.87, 4.35, 38.7], [-3.36, 2.94, 37.96], [-3.34, 5.37, 37.94], [-5.03, 0.65, 37.36], [-2.07, 0.69, 36.91], [-7.35, 4.35, 36.31], [-5.06, 3.55, 36.32], [-2.82, 4.34, 35.58], [-3.82, 1.54, 35.5], [-5.34, 5.74, 34.79], [-1.35, 2.48, 34.74], [-7.01, 3.55, 34.1], [-3.93, 3.54, 33.59], [-5.46, 1.75, 33.19], [-2.98, 0.54, 33.11], [-0.51, 1.42, 32.46], [-5.76, 4.49, 32.31], [-3.14, 2.25, 31.51], [-3.4, 5.42, 31.81], [-5.03, 0.69, 31.24]], "largest_force_eV_per_A": 0.023}, "notes_on_the_results": {"warnings": ["Alone, the slab of PtAs₂ has states deep in its gap, as a face that isn't fully reconstructed does. Its bare levels, the dipole and the work may therefore be far from a real surface's, and so may the line-up where the crystals hardly bond.", "In the joined cell, through much of the slab of RhSi, some distances between neighbours have changed by about 0.3 Å beyond any strain, so it may no longer have the structure that is named.", "The comparison with measurements had no search of the whole zone, and took every spin–orbit shift from r²SCAN, so it doesn't test how the edges of PtAs₂ are found here."]}, "run_times": ["structure search with the learned potential PET-MAD and D3 (228 atoms): 615 s on 16 vCPUs (AMD EPYC).", "r²SCAN+rVV10 potentials and edges of a bulk crystal in our DFT code (12 atoms): 6 s on 16 vCPUs (AMD EPYC).", "HSE06 band edges of a bulk crystal in our DFT code (12 atoms): 10 s on 16 vCPUs (AMD EPYC).", "r²SCAN+rVV10 relaxation of a slab in our DFT code, 3 runs (96 to 228 atoms): 121 to 948 s each on 16 vCPUs (AMD EPYC, Intel Xeon).", "r²SCAN+rVV10 single point of a slab in our DFT code (228 atoms): 476 s on 60 vCPUs (Intel Xeon).", "r²SCAN+rVV10 single point of a slab in our DFT code, 2 runs (96 to 132 atoms): 143 to 377 s each on 16 vCPUs (AMD EPYC).", "HSE06 band edges of PtAs₂, at listed points and over the zone, in our DFT code (12 atoms): 17 s on 16 vCPUs (AMD EPYC)."]}